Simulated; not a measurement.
{"property": "nucleation of a metal on a surface: a small cluster, flat against heaped", "metal": "Rh", "atoms": 5, "substrate": "Ru(0001)", "series": ["Rh clusters on Ru(0001), by the number of atoms", "Clusters of 5 atoms on Ru(0001), by the metal", "Clusters of 5 Rh atoms, by the substrate"], "slab": "The slab was cut from the bulk crystal, and its lowest 32 atoms are held. Its cell has 64 atoms.", "method": "Plane-wave PAW DFT, with a dipole correction, a 3×3 k-mesh and 0.15 eV of Gaussian smearing, from which the energies are extrapolated to none. r²SCAN+rVV10 (cutoff 450 eV) chose the structures. RPBE (420 eV) and PBEsol (420 eV) relaxed those again wherever they give a value, with no wider search. Each of these has its own lattice constant, with r²SCAN+rVV10's c/a. In the DFT code each final energy had a search for lower electronic states with collinear spins, which doesn't try every magnetic order. There is no spin–orbit, zero-point or thermal term, and no vibrations were calculated. The free atom is in each method's lowest state, which needn't be the real atom's.", "search": "The learned potentials PET-MAD-S v1.6.0 and PET-OMat-S v1.0.0 (with D3) relaxed 200 random, grown and altered starts, and any that split or came within 4.3 Å of its periodic image was dropped. r²SCAN+rVV10 at 450 eV on a 2×2 k-mesh shifted off Γ began to relax 15 of their low structures, and went on with 4, of which 2 had the full settings. A potential also chose some of the relaxations' steps, but every structure here ends on DFT's own forces (at most 0.06 eV/Å, or 0.08 in the other relaxed methods).", "definitions": "A cluster is heaped if an atom sits on top of others, or stands over 1.2 Å above one and clearly further from the slab, so an upright one counts. Any other is called flat, and can be tilted, puckered or even three-dimensional. Either may be a saddle. One under which a bond of the slab has parted counts apart, as reacted. Reactions, alloying and defects weren't searched for. But for their difference, the energies are of the lower of flat and heaped, and a positive binding is a gain.", "known_errors": "This method missed our own marks against measurements. In r²SCAN+rVV10, dimers' binding on metals had a median error of 47% (0.09 eV; always guessing the measured median gives 34%), too strong in 6 of 14, with the right sign in 10 of 11 changes over 0.1 eV. Lone atoms' binding, nearly all on metals, had a median error of 26% (0.53 eV; always guessing the measured median gives 15%), too strong in 21 of 26, with the right sign in 48 of 62 changes over 0.1 eV. Whether the flat cluster of six is the lower gave the observed wetting in 50 of 59 pairs, and wrongly said 'wets' in 9 and 'does not wet' in 0, while guessing that metals alone are wetted gets 50. No nitride, silica or passivated face was among these. A search of twice the effort from another seed, on 25 random pairs of this sort, ended over 0.1 eV lower for 8 of 129 structures and as much higher for 1 (by at most 1.2 eV, or 11% of that one's binding against free atoms). It found 6 forms that the first hadn't, and missed 3. With a denser mesh (and a metal one layer thicker) or a wider sheet, the binding per atom of 12 clusters of four against free atoms moved by at most 0.09 eV (2%). Heaped less flat moved by at most 0.11 eV (10% of its mean size), but for one case whose new search missed the lowest heap, by 2.0 eV.", "doubts": ["Some of these results are doubtful; see the notes after them."], "energies_eV": {"heaped less flat, for the whole cluster (positive if flat is lower)": {"r²SCAN+rVV10": 1.63, "RPBE": 1.28, "PBEsol": 1.57}, "binding per atom, against lone adatoms": {"r²SCAN+rVV10": 0.43, "RPBE": 0.33, "PBEsol": 0.49}, "binding of the last atom, against a lone adatom": {"r²SCAN+rVV10": 0.79, "RPBE": 0.59, "PBEsol": 0.82}, "energy per atom over the bulk metal": {"r²SCAN+rVV10": 0.45, "RPBE": 0.29, "PBEsol": 0.48}, "binding per atom, against free atoms": {"r²SCAN+rVV10": 5.34, "RPBE": 4.7, "PBEsol": 6.2}, "binding against two clusters, of 3 and 2 atoms": {"r²SCAN+rVV10": 0.99, "RPBE": 0.76, "PBEsol": 1.09}}, "agreement_on_the_sign": {"heaped less flat, for the whole cluster (positive if flat is lower)": "all 3 methods agree", "binding per atom, against lone adatoms": "all 3 methods agree"}, "structures_in_r²SCAN+rVV10": {"surface_cell_ang": [[10.79, 0.0], [5.39, 9.34]], "flat": {"shape": "planar", "raised_atoms": 0, "distances_between_neighbours_ang": [2.63, 2.63, 2.64, 2.64, 2.65, 2.68, 2.68], "each_atom's_nearest_in_the_slab_ang": ["Ru 2.53, Ru 2.56, Ru 2.57", "Ru 2.54, Ru 2.55, Ru 2.55", "Ru 2.50, Ru 2.51, Ru 2.57", "Ru 2.53, Ru 2.56, Ru 2.57", "Ru 2.50, Ru 2.51, Ru 2.57"], "heights_over_the_clean_slab's_highest_atom_but_H_ang": [2.06, 2.05, 1.98, 2.06, 1.98], "largest_move_of_a_slab_atom_but_H_ang": 0.1, "bader_charge_e": -0.65, "atoms'_Hirshfeld_moments_muB": [0.6, 0.4, 0.5, 0.6, 0.5], "moment_of_the_cell_muB": 3.5, "work_function_eV": 4.49, "binding_within_the_cluster_lifted_off_and_frozen_eV": 10.63, "binding_of_that_frozen_cluster_to_the_slab_eV": 16.06, "distance_to_its_periodic_image_ang": 5.5, "atoms_from_its_middle_ang": ["Rh 1.86 0.46 0.03", "Rh -0.82 0.47 0.03", "Rh 0.53 2.74 -0.04", "Rh 0.54 -1.84 0.03", "Rh -2.11 -1.82 -0.05"], "nearest_slab_atoms_ang": ["Ru -0.79 -2.71 -1.98", "Ru 1.95 2.04 -1.98", "Ru -2.23 -0.23 -1.98", "Ru -0.92 2.05 -1.98", "Ru 0.53 -0.30 -1.98", "Ru 3.24 -0.31 -1.99", "Ru 1.89 -2.65 -2.00", "Ru -3.57 -2.66 -1.99", "Ru 0.52 4.42 -1.99"]}, "heaped": {"shape": "three-dimensional", "raised_atoms": 1, "distances_between_neighbours_ang": [2.45, 2.45, 2.5, 2.62, 2.62, 2.69, 2.69, 2.87], "each_atom's_nearest_in_the_slab_ang": ["Ru 2.47, Ru 2.53, Ru 2.54", "Ru 2.47, Ru 2.53, Ru 2.54", "Ru 2.52, Ru 2.52, Ru 2.63", "Ru 3.85", "Ru 2.51, Ru 2.54, Ru 2.54"], "heights_over_the_clean_slab's_highest_atom_but_H_ang": [1.96, 1.96, 2.03, 3.85, 2.0], "largest_move_of_a_slab_atom_but_H_ang": 0.08, "bader_charge_e": -0.46, "atoms'_Hirshfeld_moments_muB": [0.0, 0.0, 0.0, 0.0, 0.0], "moment_of_the_cell_muB": 0.0, "work_function_eV": 4.4, "binding_within_the_cluster_lifted_off_and_frozen_eV": 11.89, "binding_of_that_frozen_cluster_to_the_slab_eV": 13.18, "distance_to_its_periodic_image_ang": 7.3, "atoms_from_its_middle_ang": ["Rh -1.44 0.14 -0.40", "Rh 1.44 0.14 -0.40", "Rh 0.00 2.33 -0.33", "Rh 0.00 -0.46 1.49", "Rh 0.00 -2.14 -0.36"], "nearest_slab_atoms_ang": ["Ru -2.77 -0.63 -2.34", "Ru 2.77 -0.63 -2.34", "Ru 0.00 -0.61 -2.36", "Ru -1.42 1.77 -2.33", "Ru 1.42 1.76 -2.33", "Ru -1.39 -2.97 -2.31", "Ru 1.39 -2.97 -2.31", "Ru 0.00 4.04 -2.32"]}}, "lone_adatom": {"binding_against_the_free_atom_eV": {"r²SCAN+rVV10": 4.91, "RPBE": 4.37, "PBEsol": 5.71}, "in_r²SCAN+rVV10": {"each_atom's_nearest_in_the_slab_ang": ["Ru 2.43, Ru 2.43, Ru 2.43"], "heights_over_the_clean_slab's_highest_atom_but_H_ang": [1.79], "largest_move_of_a_slab_atom_but_H_ang": 0.15, "bader_charge_e": -0.18, "atoms'_Hirshfeld_moments_muB": [0.0], "moment_of_the_cell_muB": 0.0, "work_function_eV": 4.79}}, "free_atom's_unpaired_electrons": {"r²SCAN+rVV10": 3.0, "RPBE": 3.0, "PBEsol": 3.0}, "bulk_metal_cohesive_energy_eV": {"r²SCAN+rVV10": 5.79, "RPBE": 4.99, "PBEsol": 6.68}, "clean_slab_in_r²SCAN+rVV10": {"work_function_eV": 5.15}, "other_runs": "Those of the lone adatom, the clean slab and the other references are in this pair's record of two atoms, and each smaller cluster's in its own.", "notes_on_the_results": {"doubts": ["With 4 Rh a learned potential gave a lower structure that came too near its periodic image, such as an endless chain, so a larger cell may hold a lower and longer shape.", "The program questioned the state or energy of the flat cluster of 4 in r²SCAN+rVV10 (unconfirmed_state) and the flat cluster in r²SCAN+rVV10 (unconfirmed_state)."]}, "run_times": ["search for a cluster's structures on the learned potential PET-MAD-S v1.6.0 (69 atoms): 400 s on 8 vCPUs (Intel Xeon).", "search for a cluster's structures on the learned potential PET-OMat-S v1.0.0 (69 atoms): 285 s on 8 vCPUs (AMD EPYC).", "r²SCAN+rVV10 points of a first look at a cluster (first steps chosen on PET-MAD-S v1.6.0, corrected to them), in the DFT code, 8 runs (69 atoms): 325 to 573 s each on 8 vCPUs (AMD EPYC).", "r²SCAN+rVV10 points of a first look at a cluster (first steps chosen on PET-OMat-S v1.0.0, corrected to them), in the DFT code, 7 runs (69 atoms): 313 to 570 s each on 8 vCPUs (AMD EPYC).", "r²SCAN+rVV10 points that relax a cluster (first steps chosen on PET-OMat-S v1.0.0, corrected to them), in the DFT code (69 atoms): 402 s on 8 vCPUs (AMD EPYC).", "r²SCAN+rVV10 points that relax a cluster, with the search for lower states (first steps chosen on PET-MAD-S v1.6.0, corrected to them), in the DFT code, 2 runs (69 atoms): 1,247 to 1,978 s each on 16 vCPUs (AMD EPYC).", "RPBE points that relax a cluster, with the search for lower states (first steps chosen on PET-MAD-S v1.6.0, corrected to them), in the DFT code, 2 runs (69 atoms): 311 to 940 s each on 16 vCPUs (AMD EPYC, Intel Xeon).", "PBEsol points that relax a cluster, with the search for lower states (first steps chosen on PET-MAD-S v1.6.0, corrected to them), in the DFT code, 2 runs (69 atoms): 366 to 512 s each on 16 vCPUs (Intel Xeon).", "r²SCAN+rVV10 single points of a cluster lifted off its slab, with the search for lower states, in the DFT code, 2 runs (5 atoms): 343 to 877 s each on 8 vCPUs (AMD EPYC, Intel Xeon)."]}